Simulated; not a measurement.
{"subject": "Segregation of H to the Σ17 (410)[001] symmetric tilt boundary of Cu (fcc)", "series": ["Guests at the Σ17 (410)[001] symmetric tilt boundary of Cu (fcc), in which the guest changes", "H at the grain boundaries of Cu (fcc), in which the boundary changes", "H at the Σ17 (410)[001] symmetric tilt boundary of fcc metals, in which the host changes"], "method": "Plane-wave PAW r²SCAN, at a cutoff of 510 eV, with no spin–orbit coupling, zero-point energy or entropy. The periodic cell has 162 sites and one guest for every 0.79 nm² of the boundary, 9.1 Å from its images. Its size is fixed, and its second boundary, whose atoms are held, is 12.0 Å away. The learned potential PET-MAD proposed forms at the boundary from 64 starts. r²SCAN relaxed 8 of those forms, mostly the likeliest to be lowest. The perfect crystal, in a cell of 108 sites, was searched likewise. The starts had the guest both on sites and in holes, and an atom that it replaces goes to the perfect crystal. A guest beside a vacancy wasn't tried, and a large one may lie lower there. Relaxations ran to 0.015 eV/Å, looser than the program's default, on 4 k-points with a Gaussian smearing of 0.25 eV. Each energy is a single point on 32 k-points, at a smearing of 0.15 eV, with a search for lower electronic states, extrapolated to no smearing. In those the program solves a few k-points and interpolates to the rest, which isn't its default, and the search's trials take a coarser mesh. The other cells' meshes are about as dense. The other methods are such single points on r²SCAN's lowest structures, scaled to their own volume of Cu: PBEsol (480 eV, lengths × 0.9964) and RPBE (480 eV, lengths × 1.0269). Neighbours are an element's atoms up to 1.25 times as far as its nearest. A segregation energy is a form's energy less that of the guest's lowest form in the perfect crystal, so a negative one means that the boundary binds it. Whether the guest would dissolve or precipitate isn't tested.", "known_errors": "In our tests on 14 cases in metals, twice the area moved the lowest segregation energy by 0.04 eV on average (6% of the mean size, and at most 0.20 eV), and the change in the work of separation by 0.05 eV on average (5% of the mean size, and at most 0.39 eV). Harder searches on other potentials found a form over 0.05 eV lower, in the bulk or at the boundary, in none of 40 random cases, and on the faces in 1 of 40.", "lab_check": "This sort missed its lab check, of segregation energies in metals. Differences between guests' enthalpies in one metal were off by 0.43 eV, or 139% of their measured size. The median of three of our higher-energy boundaries stood for a polycrystal. Ours is the lowest site's energy at 0 K, while a measurement is made hot, and averages over many sites.", "clean_boundary": {"method": "r²SCAN", "crystal": "fcc", "sigma": 17, "disorientation_deg": 28.07, "energy_J_m2": 0.984, "excess_volume_A": 0.25, "work_of_separation_J_m2": 2.79, "roomiest_hole_radius_A": 2.03, "roomiest_hole_radius_in_the_bulk_A": 1.79, "repeat_in_coincidence_cells": 1, "found_by": "A search of 1,750 trials on interatomic potentials, ranked by the learned PET-MAD, varied the grains' slide, the boundary's number of atoms and its repeat, at the crystal's composition. r²SCAN relaxed the lowest candidates, and this is the lowest of those that ended soundly, or the simplest that ties with it."}, "in_the_perfect_crystal": [{"form": "interstitial", "r²SCAN": {"nearest_site_of_the_clean_cell_A": 1.79, "guest_to_neighbours_A": {"Cu": [1.83, 1.83, 1.83, 1.83, 1.83, 1.83]}, "guest_Voronoi_volume_A3": 6.1, "largest_move_of_the_host_A": 0.04, "guest_Bader_charge_e": -0.28}}, {"form": "interstitial", "r²SCAN": {"nearest_site_of_the_clean_cell_A": 1.55, "guest_to_neighbours_A": {"Cu": [1.64, 1.64, 1.64, 1.64]}, "guest_Voronoi_volume_A3": 7.0, "largest_move_of_the_host_A": 0.09, "guest_Bader_charge_e": -0.3, "above_the_lowest_eV": 0.21}}], "at_the_boundary": [{"form": "interstitial, on the plane", "such_places_per_nm2": 3.79, "r²SCAN": {"nearest_site_of_the_clean_cell_A": 1.76, "guest_to_neighbours_A": {"Cu": [1.77, 1.77, 1.88, 1.9, 2.1]}, "guest_Voronoi_volume_A3": 7.2, "largest_move_of_the_host_A": 0.1, "guest_Bader_charge_e": -0.29, "segregation_energy_eV": -0.27}}, {"form": "interstitial, 1.0 Å from the plane", "such_places_per_nm2": 7.59, "r²SCAN": {"nearest_site_of_the_clean_cell_A": 1.67, "guest_to_neighbours_A": {"Cu": [1.77, 1.8, 1.81, 1.81, 2.09]}, "guest_Voronoi_volume_A3": 8.1, "largest_move_of_the_host_A": 0.21, "guest_Bader_charge_e": -0.26, "segregation_energy_eV": -0.18}}, {"form": "interstitial, 1.0 Å from the plane", "such_places_per_nm2": 15.18, "r²SCAN": {"nearest_site_of_the_clean_cell_A": 1.51, "guest_to_neighbours_A": {"Cu": [1.72, 1.73, 1.75, 1.76]}, "guest_Voronoi_volume_A3": 8.0, "largest_move_of_the_host_A": 0.29, "guest_Bader_charge_e": -0.3, "segregation_energy_eV": -0.17}}, {"form": "interstitial, 1.3 Å from the plane", "such_places_per_nm2": 15.18, "r²SCAN": {"nearest_site_of_the_clean_cell_A": 1.49, "guest_to_neighbours_A": {"Cu": [1.7, 1.75, 1.76, 1.79]}, "guest_Voronoi_volume_A3": 8.1, "largest_move_of_the_host_A": 0.29, "guest_Bader_charge_e": -0.29, "segregation_energy_eV": -0.16}}, {"form": "interstitial, on the plane", "such_places_per_nm2": 3.79, "r²SCAN": {"nearest_site_of_the_clean_cell_A": 1.74, "guest_to_neighbours_A": {"Cu": [1.82, 1.83, 1.84, 1.92, 1.93, 1.93]}, "guest_Voronoi_volume_A3": 6.8, "largest_move_of_the_host_A": 0.1, "guest_Bader_charge_e": -0.29, "segregation_energy_eV": -0.14}}, {"form": "interstitial, on the plane", "such_places_per_nm2": 7.59, "r²SCAN": {"nearest_site_of_the_clean_cell_A": 1.56, "guest_to_neighbours_A": {"Cu": [1.67, 1.67, 1.68]}, "guest_Voronoi_volume_A3": 8.4, "largest_move_of_the_host_A": 0.13, "guest_Bader_charge_e": -0.25, "segregation_energy_eV": -0.12}}], "lowest_form": {"segregation_energy_eV": {"r²SCAN": -0.27, "PBEsol": -0.26, "RPBE": -0.22}, "agreement": "The methods agree on the sign. In r²SCAN, PBEsol and RPBE the boundary binds the guest. They span 0.05 eV, or 19% of the largest."}, "cohesion": {"method": "The cell is parted at the weakest cut that was found for the clean boundary (others may be as weak) by 13 Å of vacuum, with a dipole correction, and relaxed. The change in the work of separation is the guest's energy on the faces less that in its lowest form at the boundary (Rice and Wang's measure), so a positive one strengthens it and a negative one embrittles it. This is ideal brittle parting, with no plasticity, and it matters only as far as the guest gathers there. r²SCAN relaxed 10 of the potential's forms on the faces.", "lab_check": "This sort passed its lab check, of the sign of a guest's effect on cohesion in metals. Most of those measurements are loose, and the size of the change is unchecked.", "with_the_guest_in_its_lowest_form_on_or_just_under_either_face": {"form": "added, 0.6 Å beyond the outermost plane of a face", "r²SCAN": {"guest_to_neighbours_A": {"Cu": [1.7, 1.81, 1.82]}, "largest_move_of_the_host_A": 0.11, "guest_Bader_charge_e": -0.32, "change_in_work_function_eV": 0.03, "segregation_energy_eV": -0.72}, "change_in_work_of_separation_eV_per_guest": {"r²SCAN": -0.44, "PBEsol": -0.37, "RPBE": -0.37}, "at_this_coverage": {"r²SCAN": {"J_m2": -0.09, "percent_of_the_clean_work": -3.2}}, "agreement": "The methods agree on the sign. In r²SCAN, PBEsol and RPBE it lowers the work of separation of the boundary. They span 0.07 eV, or 16% of the largest."}, "with_the_guest_left_where_that_cut_finds_it": {"form": "added, 0.1 Å beneath the outermost plane of a face", "r²SCAN": {"guest_to_neighbours_A": {"Cu": [1.84, 1.84, 1.86, 1.87]}, "largest_move_of_the_host_A": 0.07, "guest_Bader_charge_e": -0.3, "change_in_work_function_eV": 0.0, "segregation_energy_eV": -0.67}, "change_in_work_of_separation_eV_per_guest": {"r²SCAN": -0.4, "PBEsol": -0.35, "RPBE": -0.32}, "at_this_coverage": {"r²SCAN": {"J_m2": -0.08, "percent_of_the_clean_work": -2.9}}, "agreement": "The methods agree on the sign. In r²SCAN, PBEsol and RPBE it lowers the work of this parting, which isn't the easiest. They span 0.08 eV, or 20% of the largest."}}, "structure": {"about": "The lowest form at the boundary, relaxed in r²SCAN, in Å, from the guest outwards. The boundary is normal to z.", "cell": [[5.363, -7.371, 0.0], [5.363, 7.371, 0.0], [0.0, 0.0, 23.923]], "atoms": "H 0.00 0.00 0.00; Cu -0.01 1.33 1.17; Cu -0.01 1.33 -1.17; Cu 1.86 -0.26 0.01; Cu -1.88 -0.26 -0.01; Cu -0.01 -2.10 0.00; Cu -0.01 -0.82 2.26; Cu -0.01 -0.81 -2.26; Cu 1.79 0.90 2.75; Cu 1.79 0.91 -2.76; Cu -1.81 0.90 2.75; Cu -1.81 0.90 -2.76; Cu -0.01 3.47 0.00; Cu 1.78 -2.42 1.86; Cu 1.78 -2.42 -1.86; Cu -1.80 -2.42 1.86; Cu -1.81 -2.42 -1.86; Cu 1.77 3.11 1.53; Cu 1.78 3.11 -1.54; Cu -1.80 3.11 1.53; Cu -1.80 3.11 -1.53; Cu 3.57 1.34 -1.16; Cu 3.57 1.34 1.15; Cu -3.60 1.34 1.15; Cu -3.59 1.34 -1.16; Cu 3.57 -2.11 0.00; Cu -3.60 -2.11 0.00; Cu -0.01 2.71 3.20; Cu -0.01 2.71 -3.21; Cu 3.56 -0.80 2.19; Cu 3.56 -0.80 -2.19; Cu 1.78 -3.89 0.00; Cu -3.59 -0.80 2.19; Cu -3.59 -0.80 -2.19; Cu -1.80 -3.89 0.00; Cu -0.02 0.51 4.45; Cu -0.01 0.51 -4.45; Cu -0.01 -4.25 1.53; Cu -0.01 -4.25 -1.54; Cu 1.78 -1.22 4.03; Cu 1.78 -1.21 -4.04; Cu -1.81 -1.22 4.03; Cu -1.81 -1.21 -4.04; Cu -0.01 -2.92 3.63; Cu -0.01 -2.92 -3.63; Cu -0.01 4.95 1.85; Cu -0.01 4.95 -1.86; Cu 1.77 2.26 4.90; Cu 1.77 2.26 -4.91; Cu -1.81 2.26 4.90; Cu -1.81 2.26 -4.91; Cu 3.57 0.50 4.44; Cu 3.57 0.51 -4.45; Cu -3.60 0.50 4.45; Cu -3.60 0.51 -4.45; Cu 1.77 -4.66 3.21; Cu 1.77 -4.65 -3.22; Cu -1.80 -4.65 3.21; Cu -1.80 -4.65 -3.22; Cu 1.77 4.46 3.61; Cu 1.77 4.46 -3.62; Cu -0.02 -1.64 5.78; Cu -0.02 -1.64 -5.79; Cu -1.80 4.46 3.61; Cu -1.80 4.46 -3.62; Cu 1.77 0.08 6.19; Cu 1.77 0.09 -6.19; Cu -1.81 0.08 6.19; Cu -1.81 0.09 -6.19; Cu 1.77 -3.37 5.36; Cu 1.77 -3.36 -5.36; Cu -1.81 -3.36 5.36; Cu -1.81 -3.36 -5.36; Cu -0.02 4.00 5.35; Cu -0.02 4.01 -5.36; Cu -0.02 1.81 6.61; Cu -0.02 1.81 -6.62; Cu 3.56 -1.64 5.78; Cu 3.56 -1.64 -5.78; Cu -3.60 -1.64 5.78; Cu -3.60 -1.64 -5.78; Cu -0.01 -6.46 2.74; Cu -0.01 -6.46 -2.74; Cu -0.02 -5.11 4.90; Cu -0.02 -5.11 -4.91; Cu -0.01 7.13 -0.01; Cu -0.02 6.16 4.02; Cu -0.02 6.16 -4.03; Cu 3.56 1.81 6.61; Cu 3.56 1.81 -6.62; Cu -3.60 1.81 6.61; Cu -3.60 1.81 -6.62; Cu -0.02 -0.34 7.94; Cu -0.02 -0.34 -7.94; Cu 1.77 -2.06 7.53; Cu 1.77 -2.06 -7.53; Cu -1.81 -2.06 7.53; Cu -1.81 -2.06 -7.53; Cu -0.02 -3.81 7.07; Cu -0.02 -3.81 -7.07; Cu 1.77 3.56 7.07; Cu 1.77 3.56 -7.07; Cu -1.81 3.56 7.07; Cu -1.81 3.56 -7.07; Cu 1.77 1.36 8.35; Cu 1.77 1.36 -8.35; Cu -1.81 1.36 8.35; Cu -1.81 1.36 -8.35; Cu 3.55 -0.34 7.94; Cu 3.55 -0.34 -7.94; Cu -3.60 -0.34 7.94; Cu -3.60 -0.34 -7.94; Cu -0.02 5.31 7.53; Cu -0.02 5.31 -7.53; Cu -0.02 3.10 8.76; Cu -0.02 3.10 -8.76; Cu -0.02 -2.45 9.23; Cu -0.02 -2.45 -9.23; Cu -0.02 -7.29 6.19; Cu -0.02 -7.29 -6.19; Cu 1.77 -4.27 8.76; Cu 1.77 -4.27 -8.76; Cu -1.81 -4.27 8.76; Cu -1.81 -4.27 -8.76; Cu 1.77 -0.75 9.77; Cu 1.77 -0.75 -9.77; Cu -1.81 -0.75 9.77; Cu -1.81 -0.75 -9.77; Cu -0.02 0.87 10.11; Cu -0.02 0.87 -10.11; Cu 3.55 -2.45 9.23; Cu 3.55 -2.45 -9.23; Cu -0.02 -6.01 8.35; Cu -0.02 -6.01 -8.35; Cu 1.77 4.92 9.23; Cu 1.77 4.92 -9.23; Cu 3.55 0.87 10.11; Cu 3.55 0.87 -10.11; Cu -3.60 0.87 10.11; Cu -3.60 0.87 -10.11; Cu 1.77 2.71 10.43; Cu 1.77 2.71 -10.43; Cu -1.81 2.71 10.43; Cu -1.81 2.71 -10.43; Cu 1.77 -2.88 10.81; Cu 1.77 -2.88 -10.81; Cu -1.81 -2.88 10.81; Cu -1.81 -2.88 -10.81; Cu -0.02 -4.67 10.43; Cu -0.02 -4.67 -10.43; Cu -0.02 4.49 10.81; Cu -0.02 4.49 -10.81; Cu -0.02 6.62 9.77; Cu -0.02 6.62 -9.77; Cu -0.02 -1.31 11.96; Cu 1.77 0.54 11.96; Cu -1.81 0.54 11.96; Cu -0.02 2.35 11.96; Cu 3.55 -1.31 11.96; Cu -3.60 -1.31 11.96; Cu 3.55 2.35 11.96; Cu -3.60 2.35 11.96; Cu -0.02 -6.83 11.96"}, "run_times": ["relaxations with the learned potential PET-MAD, which propose the guest's sites, 4 runs (108 to 162 atoms): 102 to 221 s each on 16 vCPUs (AMD EPYC, Intel Xeon).", "r²SCAN relaxation, 4 runs (108 to 109 atoms): 88 to 108 s each on 8 vCPUs (AMD EPYC).", "r²SCAN single point, with a search for lower electronic states, in the DFT code, 2 runs (108 to 162 atoms): 36 to 99 s each on one H200.", "r²SCAN single point, with a search for lower electronic states, in the DFT code, 9 runs (109 to 163 atoms): 390 to 3,009 s each on 16 vCPUs (AMD EPYC, Intel Xeon).", "PBEsol stresses of the perfect crystal, for its lattice, in the DFT code (1 atoms): 4 s on 16 vCPUs (AMD EPYC).", "PBEsol single point, with a search for lower electronic states, in the DFT code, 2 runs (108 to 109 atoms): 22 s each on one H200.", "RPBE stresses of the perfect crystal, for its lattice, in the DFT code (1 atoms): 5 s on 16 vCPUs (AMD EPYC).", "RPBE single point, with a search for lower electronic states, in the DFT code (109 atoms): 28 s on one H200.", "RPBE single point, with a search for lower electronic states, in the DFT code, 6 runs (108 to 163 atoms): 30 to 43 s each on one H100.", "r²SCAN relaxation, 10 runs (162 to 163 atoms): 87 to 483 s each on 16 vCPUs (AMD EPYC, Intel Xeon).", "PBEsol single point, with a search for lower electronic states, in the DFT code, 5 runs (162 to 163 atoms): 29 to 42 s each on one H100.", "r²SCAN relaxation (162 atoms): 13 s on one H200.", "r²SCAN relaxation, 14 runs (161 to 163 atoms): 12 to 21 s each on one H100.", "r²SCAN single point, with a search for lower electronic states, in the DFT code, 3 runs (162 to 163 atoms): 85 to 96 s each on one H100."]}